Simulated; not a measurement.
{"reaction": "HfI4 + Si(OH)2(OSiH3)2 → Hf(OSi(OH)(OSiH3)2)I3 + HI", "site": "Si(OH)2(OSiH3)2 stands for a geminal silanol. The surface is silica.", "what": "Exchange. It breaks Hf–I and H–O, and makes Hf–O and H–I.", "about": "In area-selective deposition, unwanted growth often starts at a few sites or flaws of the surface that should stay bare. This is one first reaction at such a site, of a precursor, a fragment of one, an inhibitor, a co-reactant or a by-product. The second reactant is a small molecule that stands for one site of a surface, and its other groups only cap the bonds that would go on into the solid. It's free in the gas, so it lacks the solid's stiffness, crowding and neighbouring sites, and a cap that bends round and binds can set a value or a trend. Each molecule is taken as a monomer, though some dimerise, as many of Al's do. The entropies and rates are those of two free molecules, so they don't give a chance of sticking to a surface. The reaction was listed by rule, so the same pair may react faster in another way, and its molecules may never have been made. A complex may be held by a cap, and needn't be the lowest. Formulas show which atoms were joined at the start, and no multiple bonds.", "method": {"program": "PySCF 2.15.1, in Gaussian basis sets with density fitting. Elements beyond Kr have scalar-relativistic core potentials, and lighter ones no relativity.", "search": "The learned potential OrbMol-v2 searched each molecule's shapes, conformers and spins. It sought the path from random guesses with the bonds half made, and by drawing the free molecules together, and followed each saddle down on both sides. Isomers of one complex are taken to interconvert freely.", "structures": "The lowest few forms of each molecule and the lowest path's saddles were relaxed in ωB97X-D3(BJ), in def2-TZVP with def2-SVP on C and H. So were that path's intermediates, and the reactants' complex and the deepest one where the potential binds them by over 34 kJ/mol, in one whole spin. That functional also gave the harmonic vibrations (by finite differences), the dipoles, the Mayer bond orders and the Hirshfeld charges, whose free atoms are spherical, spin-restricted Hartree–Fock ones.", "energies": "Single points on those structures in def2-TZVPD, with no counterpoise correction. ωB97M-V is the main method, and each molecule has the spin that is lowest in it. Open shells are unrestricted, and so is a singlet saddle, pair's complex or molecule with a partly filled d shell, where ωB97X-D3(BJ) finds that lower. Those states were tested for stability only in that functional, from which the others start. The d⁰ molecules of Cr, Ru and Os were tested too, unless a doubt says otherwise, but are taken as open shells only where all four functionals prefer that by 8 kJ/mol or more, since exact exchange favours it. Other singlet molecules are restricted and untested. r²SCAN has no exact exchange, and usually puts barriers too low. Spin–orbit coupling is left out, but for the levels of free O, OH and halogen atoms, which are from separate first-order PBE0 runs in our DFT code.", "thermal_terms": "Ideal gases at 1 bar, of rigid rotors with unscaled harmonic vibrations, each in one conformer. The entropy of modes under about 100 cm⁻¹ is damped by Grimme's formula. All the methods share these terms.", "rates": "Transition-state theory from the free reactants over each saddle, with Eckart's tunnelling. That is in series with their meeting, as hard spheres 5 Å across, and with the products' parting, by detailed balance with such a meeting (or for a single product, with its falling apart at kT/h). They're forward rates, in the limit of high pressure, with any complex in a steady state. An error of 10 kJ/mol changes one eightfold at 300 °C. The shared entropies' error can be tenfold too, and isn't in the spread."}, "known_errors": ["Against measurements on small molecules, ωB97M-V missed three of our five marks. Its reaction enthalpies are off by 7 kJ/mol on average (8%) in 27 cases with no transition metal, which passed, and by 20 (24%) in 14 with one, which missed. Its 16 rates of abstraction are off threefold on average, which passed. Its 12 other rates are off twentyfold, and their changes between like cases by 106%, which missed. The worst are its only two of transition metals: Ti(NMe2)4 with NH3 is ten million times too slow, for no known reason, and Fe(CO)4 with H2, which changes spin, 20,000 times too fast. Its 20 activation energies are off by 7 kJ/mol (42%), which missed. In that order CCSD(T), which lacks that Ti case, is off by 6%, 16%, elevenfold, eightfold and 21%. Four more cases have no calculated rate. Nearly all the rates are of silanes and germanes, and none is of Mo, W, Ru, Rh or Ir, nor of an exchange between centres, a silylation, an addition to an oxo or a transfer of O.", "In 47 random cases with a rate, most of them small, a separate search from other random starts gave one over ten times higher in 1 (2%), by 300,000 times, and over ten times lower in 2.", "DFT refines only the potential's lowest saddle for a stage, unless that fails. ", "No site's model was checked against a measurement on a surface. So a small difference between two sites may be chance."], "molecules": {"HfI4": {"spin": "singlet", "reacting_bonds": ["Hf–I 2.64 Å, order 1.26"], "charges_e": ["Hf +0.39"], "dipole_D": 0.0, "symmetry_number": 12}, "Si(OH)2(OSiH3)2": {"spin": "singlet", "reacting_bonds": ["H–O 0.96 Å, order 0.93"], "dipole_D": 1.16, "symmetry_number": 1}, "Hf(OSi(OH)(OSiH3)2)I3": {"spin": "singlet", "reacting_bonds": ["Hf–O 1.96 Å, order 1.03"], "charges_e": ["Hf +0.52"], "dipole_D": 4.74, "symmetry_number": 1}, "HI": {"spin": "singlet", "reacting_bonds": ["H–I 1.61 Å, order 0.99"], "dipole_D": 0.51, "symmetry_number": 1}}, "reaction_enthalpy_at_298_K_kJ_mol": {"ωB97M-V": -38.2, "PW6B95-D3(BJ)": -29.9, "PBE0-D3(BJ)": -22.8, "r²SCAN-D4": -26.9, "range": "15.4 kJ/mol, 52% of their mean size", "signs": "agree"}, "of_which_zero_point_kJ_mol": -10.6, "reaction_entropy_at_298_K_J_mol_K": -34.3, "ωB97M-V_reaction_free_energy_at_1_bar_kJ_mol": {"100 °C": -25.0, "200 °C": -21.1, "300 °C": -17.1, "400 °C": -13.2}, "paths": [{"whole_spin": "singlet", "tries": 224, "path": "The lowest found. A lower one may exist.", "stages": [{"imaginary_mode_cm-1": "700i", "enthalpy_over_the_free_reactants_at_298_K_kJ_mol": {"ωB97M-V": -25.4, "PW6B95-D3(BJ)": -30.8, "PBE0-D3(BJ)": -22.3, "r²SCAN-D4": -16.3, "range": "14.5 kJ/mol, 61% of their mean size", "signs": "agree"}, "of_which_zero_point_kJ_mol": -7.9, "entropy_at_298_K_J_mol_K": -221.4, "parting": ["Hf–I 3.04 Å, order 0.49", "H–O 1.50 Å, order 0.16"], "forming": ["Hf–O 2.09 Å, order 0.72", "H–I 1.72 Å, order 0.72"], "other_bonds_between_the_two": ["Hf–O 2.31 Å, order 0.32"], "charge_on_the_first_reactants_atoms_e": 0.06, "structure_Å": "Hf 0.00 0.00 0.00; I 2.42 -1.01 -0.66; I 0.29 2.02 -2.26; I -0.91 -1.91 1.68; I 0.57 1.92 1.76; O -3.44 -1.65 -1.02; H -3.30 -1.93 -0.11; Si -2.35 -0.63 -1.63; O -1.90 0.59 -0.65; H -1.21 1.61 -1.52; O -0.81 -1.32 -1.71; Si -0.23 -2.70 -2.48; H 0.20 -3.66 -1.44; H 0.86 -2.31 -3.39; H -1.39 -3.23 -3.24; O -2.82 -0.18 -3.09; Si -2.29 0.05 -4.63; H -0.95 -0.58 -4.77; H -2.21 1.50 -4.91; H -3.25 -0.61 -5.55"}], "lowest_complexes_found": [{"what": "the reactants' complex", "enthalpy_over_the_free_reactants_at_298_K_kJ_mol": {"ωB97M-V": -94.5, "PW6B95-D3(BJ)": -97.9, "PBE0-D3(BJ)": -84.1, "r²SCAN-D4": -68.9, "range": "29.0 kJ/mol, 34% of their mean size", "signs": "agree"}, "entropy_at_298_K_J_mol_K": -215.8, "parting": ["Hf–I 2.77 Å, order 1.05", "H–O 0.97 Å, order 0.89"], "forming": ["Hf–O 2.33 Å, order 0.35", "H–I 2.90 Å, order 0.00"], "other_bonds_between_the_two": ["Hf–O 2.32 Å, order 0.29"], "charge_on_the_first_reactants_atoms_e": -0.21}]}], "rates": {"°C": [100, 200, 300, 400], "log10_rate_constant_cm3_per_molecule_and_s": {"ωB97M-V": [-14.4, -15.0, -15.3, -15.5], "PW6B95-D3(BJ)": [-13.7, -14.4, -14.8, -15.1], "PBE0-D3(BJ)": [-14.9, -15.3, -15.6, -15.8], "r²SCAN-D4": [-15.7, -16.0, -16.2, -16.2], "range": [2.0, 1.6, 1.4, 1.1]}, "ωB97M-V_log10_chance_per_collision": [-4.7, -5.4, -5.7, -6.0], "ωB97M-V_limited_at_300_°C_by": "a saddle", "ωB97M-V_tunnelling_factor_at_the_highest_saddle": [1.0, 1.0, 1.0, 1.0]}, "doubts": ["Some of these results are doubtful; see the notes after them."], "notes_on_the_results": {"doubts": ["In the product the new group has bent back and binds the metal again (Hf–O 2.40 Å, order 0.27), which lowers its enthalpy and entropy. A surface may not allow that, unless it's by a neighbouring group of the site itself.", "The highest saddle is also held by another of the model's groups (Hf–O 2.31 Å, order 0.32). Unless that is a neighbouring group of the site itself, a surface may not offer it, so the saddle may lie too low.", "Its highest saddle lies below the free reactants in electronic energy, where transition-state theory overstates the rate. No barrier was sought on the way into the complex before it."]}, "run_times": ["search over shapes, conformers and spins, with the learned potential OrbMol-v2, 4 runs (2 to 18 atoms): 7 to 82 s each on 4 vCPUs (AMD EPYC, Intel Xeon).", "ωB97X-D3(BJ) relaxations and vibrations, and single points in four functionals, in PySCF, 2 runs (5 to 15 atoms): 308 to 1,181 s each on 8 vCPUs (AMD EPYC).", "ωB97X-D3(BJ) relaxations and vibrations, and single points in four functionals, in PySCF (18 atoms): 4,043 s on 32 vCPUs (AMD EPYC).", "ωB97X-D3(BJ) relaxations and vibrations, and single points in four functionals, in PySCF (2 atoms): 11 s on 4 vCPUs (AMD EPYC).", "search for a reaction's path, with the learned potential OrbMol-v2, 2 runs (20 atoms): 495 to 648 s each on 16 vCPUs (AMD EPYC).", "ωB97X-D3(BJ) saddle search and vibrations, and single points in four functionals, in PySCF (20 atoms): 3,577 s on 32 vCPUs (Intel Xeon).", "ωB97X-D3(BJ) relaxation of a complex, its vibrations, and single points in four functionals, in PySCF (20 atoms): 5,021 s on 32 vCPUs (Intel Xeon)."]}